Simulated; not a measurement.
{"formula": "HfSn(BO3)2", "space_group": "R-3", "property": "band gap", "method": {"name": "HSE06, without phonons or spin–orbit coupling, but for the values that name the coupling", "program": "dft", "known_error": "In our tests on crystals other than halides to which it gave 4 to 6 eV, HSE06 missed 14 measured band gaps by 0.4 eV on average, nearly always too narrow, and 28 edges of absorption by as much, either way."}, "notes": ["HSE06's band edges were sought on its k-mesh, at points where the ground state's bands lie at or near their edges, and where its own levels pointed to a narrower gap. So a place that symmetry doesn't fix is usually taken from those bands, and is only rough.", "The change that spin–orbit coupling makes to the gap is from HSE06 made self-consistent with it.", "Coordinates of k are in the reciprocal axes of the conventional cell."], "values": {"band_gap_eV": 4.86, "gap_type": "indirect", "valence_top_at": "near k = (0.27, 0.13, 0.65)", "conduction_bottom_at": "zone-boundary point k = (0.5, 0, 0.5)", "least_direct_gap_eV": 4.92, "least_direct_gap_at": "zone-boundary point k = (0.5, 0, 0.5)", "band_gap_with_spin_orbit_eV": 4.78, "least_direct_gap_with_spin_orbit_eV": 4.84}, "structure": {"cell": {"a": 5.029, "c": 16.495}, "sites": [["Hf", "3a", 0, 0, 0], ["Sn", "3b", 0, 0, 0.5], ["B", "6c", 0, 0, 0.2599], ["O", "18f", 0.0368, 0.4246, 0.4076]], "relaxed_in": "r²SCAN", "starting_structure": "a guess, made by putting other elements into a structure that a learned potential had relaxed, and scaling its cell"}, "ground_state": {"method": "r²SCAN", "program": "dft", "energy_above_hull_meV_per_atom": 68, "band_gap_eV": 4.06, "band_gap_with_spin_orbit_eV": 3.97, "magnetic_order": "none"}, "notes_on_the_results": {"notes": ["At their nearest, the two edges' k-points lie 0.29 Å⁻¹ apart."]}, "run_times": {"this_property": ["HSE06 single point with band energies, 2 runs (10 atoms): 11 s (50 k-points, bands at 4 k-points) and 11 s (36 k-points, bands at 2 k-points) on 16 vCPUs (AMD EPYC).", "HSE06+SOC single point with band energies (10 atoms, 36 k-points, bands at 2 k-points): 32 s on 16 vCPUs (AMD EPYC).", "Together these used 14 vCPU-minutes."]}}